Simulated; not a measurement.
{"material": "Pm-3m ScAl₃(110) on P-3m1 CaMg₂N₂(10-11)", "family": "metals on semiconductors and insulators", "design": {"substrate": "CaMg2N2", "film": "ScAl3", "fit": 1}, "method": "One abrupt interface between two stoichiometric slabs in vacuum, at 0 K, with the film strained to the substrate. Indices are on the axes of each space group's standard setting. Each crystal was relaxed beforehand in r²SCAN+rVV10 in VASP. The learned potential PET-MAD ranked its faces and endings, and with D3 chose the arrangement, and but for magnetic metals and some other magnets set the film's thinning and inner displacements and each slab's far face, which DFT holds as they are. r²SCAN+rVV10 in our DFT code (PAW, 480 eV, dipole correction) relaxed up to 6 Å on each side of the interface, and the same atoms of each slab alone, for up to three pairs of endings. The values are those of the pair with the highest work of separation less the cost of its two cuts, which is the potential's less what the bare slabs gain in DFT. Band edges are those of the unstrained bulk crystals in HSE06, plus any spin–orbit shift from r²SCAN in VASP, lined up by the atoms' potentials in each slab's middle, and followed to the interface along any field there.", "check_against_measurements": {"summary": "The barriers were compared with published measurements on 249 pairs, whatever face was measured and with a pair's two barriers related by its measured gap, and were 0.45 eV off for electrons and 0.53 for holes (root mean square), with the largest misses on wide gaps. Their differences between two substrates under one metal beat predicting none, though for electrons only narrowly without the gaps of over 5 eV, but those between two metals on one substrate didn't: they were 0.44 eV off against 0.38, though 70% of those measured at 0.2 eV or more had the right sign. The works were compared with those of 62 pairs, mostly from liquid drops on ceramics or glass and then raised by 28% (the median by which the solid metals' calculated surface energies exceed their liquids' measured surface tensions), and were 0.76 J/m² too high on average, most of all on nitrides, SiC and diamond, and their differences were worse than predicting none (1.04 against 0.54 J/m²). The dipole is unchecked. Where two metals' barriers were calculated to differ by 0.65 eV or more, the measured difference was typically a third of that, so a ranking of metals is the calculation's, and may not hold in real contacts. The 25 electron barriers that were calculated at 0.6 eV or less, with 1.5 eV or more for holes, were 0.5 eV too low on average. About a fifth of the library was added after this comparison: most of its magnets, ordered alloys and semimetals, every crystal of over 24 atoms, and those with Pr, Nd or a noble gas. Eleven electron barriers with those metals, seven of them Cr's, were then 0.77 eV off, or 0.43 without Cr on BN, which was 2.2 eV too low. Three more were stopped unfinished.", "properties": {"electron barrier": {"bar": "missed, with an error in a change of substrate of 0.63 eV, against a bar of 0.40 and 1.31 for predicting no change", "least_change_taken_as_resolved": "0.65 eV"}, "hole barrier": {"bar": "missed, with an error in a change of substrate of 0.80 eV, against a bar of 0.40 and 1.71 for predicting no change", "least_change_taken_as_resolved": "0.8 eV"}}, "failed": {"a barrier's change between two metals on one substrate": "an error of 0.44 eV, against a bar of 0.40 and 0.38 for predicting no change", "work of separation": "an error in a change of 1.04 J/m², against a bar of 0.45 and 0.54 for predicting no change"}}, "known_limit": "Against measurements of liquid metals on crystals with a gap, this method's works of separation did worse than predicting no change. They are those of ideal, clean faces, and can be many times the measured ones, above all on diamond, SiC and nitrides.", "warnings": ["Nothing tests how far the two crystals would react in time, or whether this interface could be grown. Other faces, endings or oxygen contents can give very different values."], "caution": "Some of these results are doubtful; see the notes after them.", "substrate": {"formula": "CaMg2N2", "space_group": "P-3m1", "lattice_lengths_A": [3.523, 3.523, 6.041], "face": "(10-11)", "cells_in_the_ending": 1, "outer_planes_before_relaxing": "Mg, CaN at 0.7 Å, N at 1.0 Å, Mg at 1.7 Å", "on_the_relaxed_bare_face": "each element's outermost atom lies at a depth of 0.0 Å for Mg, 0.5 Å for N and 0.6 Å for Ca", "hse06_gap_eV": 3.31, "r2scan_rvv10_gap_without_spin_orbit_coupling_eV": 2.78, "spin_orbit_coupling_included": false, "bare_ionisation_energy_eV": 3.79, "bare_electron_affinity_eV": 0.49}, "film": {"formula": "ScAl3", "space_group": "Pm-3m", "lattice_lengths_A": [4.079, 4.079, 4.079], "face": "(110)", "cells_in_the_ending": 1, "outer_planes_before_relaxing": "Al₂, ScAl at 1.4 Å, Al₂ at 2.9 Å", "on_the_relaxed_bare_face": "each element's outermost atom lies at a depth of 0.0 Å for Al and 1.4 Å for Sc", "note": "The lattice lengths are the unstrained crystal's, and the bare levels the strained film's.", "bare_work_function_eV": 4.09}, "fit": "5 cells of ScAl₃(110) on 5 of CaMg₂N₂(10-11), with [1-1-1] along [2-1-1-3], in 119.2 Å² and 255 atoms; the film is strained by +2.5% and −1.1% in the plane and +0.0% along its normal", "values": {"electron_barrier_eV": 1.1, "hole_barrier_eV": 2.21, "work_of_separation_J_per_m2": 1.21, "shortest_distance_across_A": 1.84, "interface_dipole_eV": 2.5}, "standard_errors": {}, "definitions": {"electron_barrier_eV": "The substrate's conduction edge less the Fermi level.", "hole_barrier_eV": "The Fermi level less the substrate's valence edge.", "work_of_separation_J_per_m2": "The energy to part the interface into two relaxed slabs, with the film still strained.", "shortest_distance_across_A": "The shortest distance between an atom of the substrate and one of the film.", "interface_dipole_eV": "How far joining raises the film's levels against the substrate's, from where a common vacuum level puts them."}, "search": ["the learned potential PET-MAD, with D3's dispersion, relaxed 32 placings of 2 pairs of endings, and has a work of separation of 1.42 J/m² for this one", "CaMg₂N₂ ends, before relaxing and in one cell of its face, in Mg, CaN at 0.7 Å, N at 1.0 Å, Mg at 1.7 Å", "ScAl₃ ends, before relaxing and in one cell of its face, in Al₂, ScAl at 1.4 Å, Al₂ at 2.9 Å"], "other_endings": ["in the same DFT with ScAl₃ ending in ScAl, Al₂ at 1.4 Å, ScAl at 2.9 Å, which ranks 0.14 J/m² behind: electron barrier 1.07 eV, hole barrier 2.24 eV, dipole +2.08 eV and work of separation 1.07 J/m², with a bare work function of 3.63 eV for ScAl₃ and Sc–N nearest across (its joined cell's furthest atom, of Sc, moved 0.65 Å)"], "bonding": "shortest distance across 1.84 Å (Al–N, the film's atom first); contacts within 1.17 times their covalent radii and 0.7 Å of both atoms' shortest: Al–N 5.0 per nm² at 1.84–2.01 Å, Al–Mg 5.9 per nm² at 2.57–2.90 Å, Sc–Mg 0.8 per nm² at 2.91 Å, Al–Ca 2.5 per nm² at 3.14–3.16 Å", "structure": {"cell_A": [[1.762, 6.768, 0.0], [-15.854, 6.768, 0.0], [0.0, 0.0, 43.2]], "symbols": "Mg N Ca N Mg Mg N Ca N Mg Mg N Ca N Mg Mg N Ca N Mg Mg N Ca N Mg Mg N Ca N Mg Mg N Ca N Mg Mg N Ca N Mg Mg N Ca N Mg Mg N Ca N Mg Mg N Ca N Mg Mg N Ca N Mg Mg N Ca N Mg Mg N Ca N Mg Mg N Ca N Mg Mg N Ca N Mg Mg N Ca N Mg Mg N Ca N Mg Mg N Ca N Mg Mg N Ca N Mg Mg N Ca N Mg Mg N Ca N Mg Mg N Ca N Mg Mg N Ca N Mg Mg N Ca N Mg Mg N Ca N Mg Mg N Ca N Mg Mg N Ca N Mg Mg N Ca N Mg Mg N Ca N Mg Mg N Ca N Mg Mg N Ca N Mg Mg N Ca N Mg Mg N Ca N Mg Mg N Ca N Mg Sc Al Al Al Sc Al Al Al Sc Al Al Al Sc Al Al Al Sc Al Al Al Sc Al Al Al Sc Al Al Al Sc Al Al Al Sc Al Al Al Sc Al Al Al Sc Al Al Al Sc Al Al Al Sc Al Al Al Sc Al Al Al Sc Al Al Al Sc Al Al Al Sc Al Al Al Sc Al Al Al Sc Al Al Al Sc Al Al Al", "substrate_atoms": 175, "positions_from_the_learned_potential_A": [[-12.33, 9.11, 6.73], [-10.57, 10.07, 7.27], [-12.33, 12.12, 7.37], [-12.33, 7.15, 7.7], [-10.57, 8.09, 8.36], [-10.57, 10.56, 9.31], [-12.33, 11.51, 9.98], [-12.33, 6.64, 10.18], [-10.57, 8.55, 10.39], [-12.33, 9.51, 11.01], [-12.33, 11.94, 12.06], [-12.33, 6.13, 12.72], [-10.57, 8.03, 12.9], [-12.33, 9.94, 13.07], [-10.57, 10.89, 13.73], [-12.33, 6.55, 14.78], [-10.57, 7.51, 15.44], [-12.33, 9.41, 15.62], [-10.57, 11.31, 15.8], [-12.33, 12.27, 16.45], [-10.57, 7.93, 17.51], [-12.33, 8.88, 18.16], [-10.57, 10.78, 18.34], [-12.33, 12.69, 18.52], [-12.33, 6.88, 19.18], [-12.36, 9.29, 20.27], [-10.63, 10.26, 20.96], [-12.33, 12.18, 21.08], [-12.35, 7.29, 21.33], [-10.58, 8.26, 21.95], [-10.58, 10.71, 23.01], [-12.37, 11.62, 23.92], [-12.01, 6.61, 24.1], [-10.59, 8.84, 24.11], [-12.49, 9.63, 24.68], [-8.81, 9.11, 6.73], [-7.05, 10.07, 7.27], [-10.57, 5.35, 7.37], [-8.81, 7.15, 7.7], [-7.05, 8.09, 8.36], [-8.81, 3.8, 9.31], [-10.57, 4.75, 9.98], [-8.81, 6.64, 10.18], [-7.05, 8.55, 10.39], [-8.81, 9.51, 11.01], [-10.57, 5.18, 12.06], [-8.81, 6.13, 12.72], [-7.05, 8.03, 12.9], [-8.81, 9.94, 13.07], [-8.81, 4.12, 13.73], [-8.81, 6.55, 14.78], [-7.05, 7.51, 15.44], [-8.81, 9.41, 15.62], [-8.81, 4.54, 15.8], [-10.57, 5.5, 16.45], [-7.05, 7.93, 17.51], [-8.81, 8.88, 18.16], [-8.81, 4.02, 18.34], [-10.57, 5.92, 18.52], [-8.81, 6.88, 19.18], [-8.84, 9.31, 20.23], [-7.04, 10.23, 20.87], [-10.54, 5.4, 21.1], [-8.85, 7.32, 21.26], [-7.08, 8.24, 21.84], [-8.63, 3.86, 22.93], [-10.51, 4.9, 23.48], [-8.7, 6.72, 23.82], [-7.13, 8.66, 23.9], [-8.67, 9.97, 24.67], [-5.29, 9.11, 6.73], [-5.29, 3.3, 7.27], [-7.04, 5.35, 7.37], [-5.29, 7.15, 7.7], [-3.53, 8.09, 8.36], [-5.28, 3.8, 9.31], [-7.05, 4.75, 9.98], [-5.29, 6.64, 10.18], [-3.52, 8.55, 10.39], [-5.29, 9.51, 11.01], [-7.05, 5.18, 12.06], [-5.28, 6.13, 12.72], [-3.52, 8.03, 12.9], [-7.05, 3.17, 13.07], [-5.28, 4.12, 13.73], [-5.28, 6.55, 14.78], [-3.52, 7.51, 15.44], [-5.28, 9.41, 15.62], [-5.28, 4.54, 15.8], [-7.05, 5.5, 16.45], [-3.52, 7.93, 17.51], [-5.28, 8.88, 18.16], [-5.28, 4.02, 18.34], [-7.05, 5.92, 18.52], [-5.28, 6.88, 19.18], [-5.28, 9.29, 20.2], [-5.27, 3.45, 20.83], [-7.05, 5.39, 20.98], [-5.27, 7.32, 21.21], [-3.46, 8.23, 21.8], [-5.31, 3.84, 22.87], [-6.98, 5.07, 23.33], [-5.25, 6.72, 23.54], [-3.36, 8.68, 23.85], [-6.72, 4.47, 25.2], [-0.0, 2.34, 6.73], [-14.09, 10.07, 7.27], [0.0, 5.35, 7.37], [-0.0, 0.38, 7.7], [-14.1, 8.09, 8.36], [-14.09, 10.56, 9.31], [0.0, 4.75, 9.98], [-14.09, 13.4, 10.18], [-14.09, 8.55, 10.39], [-0.0, 2.75, 11.01], [-0.0, 5.18, 12.06], [-14.09, 12.9, 12.72], [-14.09, 8.03, 12.9], [-0.0, 3.17, 13.07], [-14.09, 10.89, 13.73], [-14.09, 13.32, 14.78], [-14.09, 7.51, 15.44], [0.0, 2.64, 15.62], [-14.09, 11.31, 15.8], [0.0, 5.5, 16.45], [-14.09, 7.93, 17.51], [0.0, 2.12, 18.16], [-14.09, 10.78, 18.34], [-0.0, 5.92, 18.52], [0.0, 0.11, 19.18], [0.04, 2.52, 20.26], [-14.1, 10.25, 21.05], [-0.02, 5.41, 20.99], [0.01, 0.48, 21.32], [-14.07, 8.21, 22.03], [-14.23, 10.7, 23.09], [-0.05, 4.82, 23.88], [-0.14, 0.08, 23.82], [-14.26, 8.68, 24.18], [-0.32, 2.75, 24.82], [-3.53, 2.34, 6.73], [-1.76, 3.3, 7.27], [-3.52, 5.35, 7.37], [-1.76, 7.15, 7.7], [-1.77, 1.32, 8.36], [-1.76, 3.8, 9.31], [-3.52, 4.75, 9.98], [-1.76, 6.64, 10.18], [-1.76, 1.79, 10.39], [-3.52, 2.75, 11.01], [-3.52, 5.18, 12.06], [-1.76, 6.13, 12.72], [-1.76, 1.27, 12.9], [-3.52, 3.17, 13.07], [-1.76, 4.12, 13.73], [-1.76, 6.55, 14.78], [0.0, 7.51, 15.44], [-3.52, 2.64, 15.62], [-1.76, 4.54, 15.8], [-3.52, 5.5, 16.45], [-1.76, 1.16, 17.51], [-3.52, 2.12, 18.16], [-1.76, 4.02, 18.34], [-3.52, 5.92, 18.52], [-1.76, 6.88, 19.18], [-3.5, 2.55, 20.18], [-1.72, 3.49, 20.86], [-3.52, 5.37, 21.02], [-1.73, 7.24, 21.22], [-1.81, 1.47, 21.86], [-1.79, 3.9, 22.89], [-3.55, 4.89, 23.43], [-1.88, 6.74, 23.86], [-1.86, 1.93, 23.86], [-3.45, 3.1, 24.74], [-10.99, 4.79, 36.47], [-12.04, 7.49, 36.44], [-11.69, 12.24, 35.07], [-14.51, 8.15, 35.07], [-12.04, 7.49, 33.52], [-10.99, 4.78, 33.59], [-14.51, 8.17, 32.14], [-11.69, 12.22, 32.14], [-11.04, 4.74, 30.63], [-12.07, 7.45, 30.69], [-11.77, 12.18, 29.23], [-14.49, 8.19, 29.21], [-12.13, 7.34, 27.84], [-9.77, 11.28, 27.33], [-14.24, 8.08, 26.07], [-12.35, 12.08, 25.82], [-13.1, 10.2, 36.47], [-14.16, 12.91, 36.44], [0.29, 4.12, 35.07], [-0.77, 6.8, 35.07], [-14.16, 12.9, 33.52], [-13.1, 10.2, 33.59], [-0.77, 6.82, 32.14], [0.29, 4.1, 32.14], [-13.11, 10.18, 30.67], [-14.15, 12.92, 30.68], [0.33, 4.18, 29.25], [-0.74, 6.84, 29.31], [-14.17, 13.02, 27.79], [-13.1, 10.17, 27.61], [-0.79, 7.46, 26.69], [0.1, 5.13, 25.75], [-1.13, 2.08, 36.47], [-2.18, 4.79, 36.44], [-3.59, 2.77, 35.07], [-4.64, 5.45, 35.07], [-2.18, 4.78, 33.52], [-1.12, 2.08, 33.59], [-4.65, 5.47, 32.14], [-3.59, 2.75, 32.14], [-1.08, 2.11, 30.66], [-2.16, 4.81, 30.66], [-3.53, 2.78, 29.23], [-4.58, 5.49, 29.23], [-2.08, 4.86, 27.77], [-0.73, 2.31, 27.61], [-4.52, 5.68, 26.44], [-3.94, 8.47, 25.57], [-3.24, 7.49, 36.47], [-6.06, 3.43, 36.44], [-5.7, 8.18, 35.07], [-8.52, 4.09, 35.07], [-6.05, 3.43, 33.52], [-3.24, 7.49, 33.59], [-8.52, 4.11, 32.14], [-5.7, 8.16, 32.14], [-3.23, 7.51, 30.73], [-6.04, 3.44, 30.68], [-5.7, 8.17, 29.21], [-8.49, 4.05, 29.38], [-6.01, 3.49, 27.83], [-3.17, 7.57, 27.88], [-8.75, 4.1, 26.84], [-6.56, 8.49, 25.66], [-7.11, 6.14, 36.47], [-8.17, 8.85, 36.44], [-9.58, 6.83, 35.07], [-10.63, 9.51, 35.07], [-8.17, 8.84, 33.52], [-7.11, 6.14, 33.59], [-10.63, 9.53, 32.14], [-9.57, 6.81, 32.14], [-7.09, 6.14, 30.68], [-8.19, 8.82, 30.72], [-9.63, 6.79, 29.37], [-10.74, 9.47, 29.22], [-8.31, 8.78, 27.94], [-7.07, 6.21, 27.63], [-10.51, 8.74, 26.04], [-9.67, 6.45, 26.79]], "relaxed_positions_A": [[-12.33, 9.11, 6.73], [-10.57, 10.07, 7.27], [-12.33, 12.12, 7.37], [-12.33, 7.15, 7.7], [-10.57, 8.09, 8.36], [-10.57, 10.56, 9.31], [-12.33, 11.51, 9.98], [-12.33, 6.64, 10.18], [-10.57, 8.55, 10.39], [-12.33, 9.51, 11.01], [-12.33, 11.94, 12.06], [-12.33, 6.13, 12.72], [-10.57, 8.03, 12.9], [-12.33, 9.94, 13.07], [-10.57, 10.89, 13.73], [-12.33, 6.55, 14.78], [-10.57, 7.51, 15.44], [-12.33, 9.41, 15.62], [-10.57, 11.31, 15.8], [-12.33, 12.27, 16.45], [-10.57, 7.93, 17.51], [-12.33, 8.88, 18.16], [-10.57, 10.78, 18.34], [-12.33, 12.69, 18.52], [-12.33, 6.88, 19.18], [-12.36, 9.29, 20.29], [-10.63, 10.27, 20.95], [-12.33, 12.18, 21.11], [-12.35, 7.3, 21.31], [-10.59, 8.26, 21.97], [-10.58, 10.72, 23.02], [-12.38, 11.63, 23.91], [-12.02, 6.63, 24.15], [-10.61, 8.85, 24.12], [-12.49, 9.63, 24.69], [-8.81, 9.11, 6.73], [-7.05, 10.07, 7.27], [-10.57, 5.35, 7.37], [-8.81, 7.15, 7.7], [-7.05, 8.09, 8.36], [-8.81, 3.8, 9.31], [-10.57, 4.75, 9.98], [-8.81, 6.64, 10.18], [-7.05, 8.55, 10.39], [-8.81, 9.51, 11.01], [-10.57, 5.18, 12.06], [-8.81, 6.13, 12.72], [-7.05, 8.03, 12.9], [-8.81, 9.94, 13.07], [-8.81, 4.12, 13.73], [-8.81, 6.55, 14.78], [-7.05, 7.51, 15.44], [-8.81, 9.41, 15.62], [-8.81, 4.54, 15.8], [-10.57, 5.5, 16.45], [-7.05, 7.93, 17.51], [-8.81, 8.88, 18.16], [-8.81, 4.02, 18.34], [-10.57, 5.92, 18.52], [-8.81, 6.88, 19.18], [-8.84, 9.31, 20.25], [-7.04, 10.24, 20.86], [-10.54, 5.39, 21.12], [-8.85, 7.32, 21.25], [-7.08, 8.23, 21.85], [-8.62, 3.85, 22.94], [-10.52, 4.91, 23.47], [-8.7, 6.71, 23.82], [-7.14, 8.65, 23.89], [-8.66, 9.97, 24.67], [-5.29, 9.11, 6.73], [-5.29, 3.3, 7.27], [-7.04, 5.35, 7.37], [-5.29, 7.15, 7.7], [-3.53, 8.09, 8.36], [-5.28, 3.8, 9.31], [-7.05, 4.75, 9.98], [-5.29, 6.64, 10.18], [-3.52, 8.55, 10.39], [-5.29, 9.51, 11.01], [-7.05, 5.18, 12.06], [-5.28, 6.13, 12.72], [-3.52, 8.03, 12.9], [-7.05, 3.17, 13.07], [-5.28, 4.12, 13.73], [-5.28, 6.55, 14.78], [-3.52, 7.51, 15.44], [-5.28, 9.41, 15.62], [-5.28, 4.54, 15.8], [-7.05, 5.5, 16.45], [-3.52, 7.93, 17.51], [-5.28, 8.88, 18.16], [-5.28, 4.02, 18.34], [-7.05, 5.92, 18.52], [-5.28, 6.88, 19.18], [-5.28, 9.29, 20.21], [-5.27, 3.45, 20.82], [-7.04, 5.38, 21.0], [-5.27, 7.32, 21.21], [-3.46, 8.23, 21.81], [-5.29, 3.84, 22.89], [-6.98, 5.07, 23.34], [-5.23, 6.72, 23.55], [-3.36, 8.67, 23.87], [-6.69, 4.47, 25.21], [-0.0, 2.34, 6.73], [-14.09, 10.07, 7.27], [0.0, 5.35, 7.37], [-0.0, 0.38, 7.7], [-14.1, 8.09, 8.36], [-14.09, 10.56, 9.31], [0.0, 4.75, 9.98], [-14.09, 13.4, 10.18], [-14.09, 8.55, 10.39], [-0.0, 2.75, 11.01], [0.0, 5.18, 12.06], [-14.09, 12.9, 12.72], [-14.09, 8.03, 12.9], [0.0, 3.17, 13.07], [-14.09, 10.89, 13.73], [-14.09, 13.32, 14.78], [-14.09, 7.51, 15.44], [0.0, 2.64, 15.62], [-14.09, 11.31, 15.8], [0.0, 5.5, 16.45], [-14.09, 7.93, 17.51], [0.0, 2.12, 18.16], [-14.09, 10.78, 18.34], [0.0, 5.92, 18.52], [0.0, 0.11, 19.18], [0.04, 2.52, 20.27], [-14.11, 10.26, 21.04], [-0.02, 5.4, 21.01], [0.01, 0.48, 21.3], [-14.07, 8.2, 22.05], [-14.23, 10.69, 23.1], [-0.05, 4.84, 23.87], [-0.17, 0.06, 23.84], [-14.26, 8.68, 24.17], [-0.33, 2.73, 24.79], [-3.53, 2.34, 6.73], [-1.76, 3.3, 7.27], [-3.52, 5.35, 7.37], [-1.76, 7.15, 7.7], [-1.77, 1.32, 8.36], [-1.76, 3.8, 9.31], [-3.52, 4.75, 9.98], [-1.76, 6.64, 10.18], [-1.76, 1.79, 10.39], [-3.52, 2.75, 11.01], [-3.52, 5.18, 12.06], [-1.76, 6.13, 12.72], [-1.76, 1.27, 12.9], [-3.52, 3.17, 13.07], [-1.76, 4.12, 13.73], [-1.76, 6.55, 14.78], [0.0, 7.51, 15.44], [-3.52, 2.64, 15.62], [-1.76, 4.54, 15.8], [-3.52, 5.5, 16.45], [-1.76, 1.16, 17.51], [-3.52, 2.12, 18.16], [-1.76, 4.02, 18.34], [-3.52, 5.92, 18.52], [-1.76, 6.88, 19.18], [-3.5, 2.55, 20.19], [-1.72, 3.5, 20.82], [-3.52, 5.37, 21.03], [-1.73, 7.25, 21.2], [-1.8, 1.46, 21.85], [-1.8, 3.89, 22.88], [-3.53, 4.89, 23.38], [-1.88, 6.74, 23.87], [-1.86, 1.95, 23.81], [-3.43, 3.11, 24.74], [-10.99, 4.81, 36.53], [-12.05, 7.52, 36.5], [-11.69, 12.27, 35.13], [-14.51, 8.18, 35.14], [-12.04, 7.52, 33.58], [-10.99, 4.81, 33.65], [-14.51, 8.2, 32.2], [-11.69, 12.25, 32.2], [-11.04, 4.76, 30.7], [-12.07, 7.47, 30.73], [-11.76, 12.2, 29.27], [-14.48, 8.19, 29.24], [-12.12, 7.35, 27.86], [-9.72, 11.31, 27.45], [-14.26, 8.07, 26.09], [-12.4, 12.08, 25.82], [-13.1, 10.23, 36.53], [-14.16, 12.93, 36.5], [0.29, 4.15, 35.13], [-0.77, 6.83, 35.14], [-14.16, 12.93, 33.58], [-13.1, 10.22, 33.65], [-0.77, 6.85, 32.2], [0.29, 4.12, 32.2], [-13.11, 10.2, 30.7], [-14.15, 12.94, 30.73], [0.34, 4.21, 29.27], [-0.74, 6.85, 29.36], [-14.17, 13.04, 27.82], [-13.09, 10.18, 27.68], [-0.78, 7.44, 26.75], [0.03, 5.1, 25.77], [-1.13, 2.11, 36.53], [-2.18, 4.81, 36.5], [-3.59, 2.79, 35.13], [-4.65, 5.47, 35.14], [-2.18, 4.81, 33.58], [-1.12, 2.1, 33.65], [-4.65, 5.49, 32.2], [-3.59, 2.77, 32.2], [-1.07, 2.13, 30.67], [-2.15, 4.83, 30.7], [-3.52, 2.82, 29.26], [-4.6, 5.53, 29.28], [-2.1, 4.91, 27.79], [-0.72, 2.35, 27.59], [-4.61, 5.8, 26.5], [-3.97, 8.49, 25.6], [-3.24, 7.52, 36.53], [-6.06, 3.46, 36.5], [-5.7, 8.21, 35.13], [-8.52, 4.12, 35.14], [-6.06, 3.46, 33.58], [-3.24, 7.52, 33.65], [-8.52, 4.14, 32.2], [-5.7, 8.19, 32.2], [-3.22, 7.54, 30.77], [-6.03, 3.46, 30.73], [-5.7, 8.17, 29.26], [-8.5, 4.06, 29.41], [-5.99, 3.5, 27.87], [-3.19, 7.6, 27.94], [-8.74, 4.08, 26.85], [-6.6, 8.44, 25.68], [-7.12, 6.17, 36.53], [-8.17, 8.87, 36.5], [-9.58, 6.85, 35.13], [-10.64, 9.53, 35.14], [-8.17, 8.87, 33.58], [-7.11, 6.16, 33.65], [-10.64, 9.55, 32.2], [-9.58, 6.83, 32.2], [-7.1, 6.16, 30.75], [-8.19, 8.84, 30.76], [-9.63, 6.8, 29.41], [-10.73, 9.48, 29.27], [-8.31, 8.78, 27.95], [-7.09, 6.19, 27.76], [-10.5, 8.78, 26.07], [-9.66, 6.46, 26.81]], "largest_force_eV_per_A": 0.05}, "notes_on_the_results": {"warnings": ["The joined cell has rearranged, moving an atom of Mg in CaMg₂N₂ by 1.8 Å and an atom of Al in ScAl₃ by 2.5 Å, and another search could end elsewhere.", "The crystals have begun to react or mix, and the values include that. These atoms have lost at least half of their shortest bonds to their own crystal, and are bonded to the other: 1 Mg of CaMg₂N₂ (from N to Al)."]}, "run_times": ["structure search with the learned potential PET-MAD and D3 (255 atoms): 545 s on 16 vCPUs (AMD EPYC).", "r²SCAN+rVV10 potentials and edges of a bulk crystal in our DFT code (5 atoms): 5 s on 16 vCPUs (AMD EPYC).", "HSE06 band edges of a bulk crystal in our DFT code (5 atoms): 5 s on 16 vCPUs (AMD EPYC).", "r²SCAN+rVV10 relaxation of a slab in our DFT code, 5 runs (80 to 255 atoms): 37 to 849 s each on 16 vCPUs (AMD EPYC, Intel Xeon).", "r²SCAN+rVV10 single point of a slab in our DFT code, 5 runs (80 to 255 atoms): 18 to 674 s each on 16 vCPUs (AMD EPYC, Intel Xeon)."]}